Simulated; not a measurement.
{"series": "The size of an interstitial C in crystals with a gap, at the charge -2", "what_changes": "the host", "about": "These values are gathered from the members' own records, and the series may have further members that aren't given here. A pair of members is compared in the methods that have both. The methods disagree on it if two put it in opposite orders, each by more than any stated margin, and it's otherwise too close to tell if one is within that margin. Signs are counted likewise. A percentage is null where the mean size is within the margin. Agreement between methods doesn't show that they're right.", "quantities": [{"quantity": "the relaxation volume with the Fermi level tied to the valence band's edge, in Å³", "methods_and_checks": ["Plane-wave PAW DFT, from supercells' stresses, with each method on its own lattice. Against measurements, and as a share of their mean size, HSE06 missed the volumes of 12 dopants in Si, Ge, GaAs and diamond by 20% on average, the pressure shifts of 16 levels in Si, Ge, GaAs and InP by 19%, and the traceless dipoles of 6 defects in Si and diamond by 26%, with every clear sign right. Most of those levels' shifts are largely the band's own. No other host was checked, and so no oxide or nitride."], "members": [{"member": "α-Al2O3", "note": "The search had doubts of its own about this state, such as a rearranged host or a poor fit to a point charge.", "HSE06": 15.1, "DD-r²SCAN": 14.8, "r²SCAN": 15.1}, {"member": "α-quartz", "note": "At the charge -2 the added C has taken a site of O, and the atom between the sites is the O that it ousted. This volume may depend on the supercell. The stress and the energies under pressure disagree on this volume."}, {"member": "β-Si3N4", "note": "At the charge -2 the added C has taken a site of N, and the atom between the sites is the N that it ousted."}]}]}